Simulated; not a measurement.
{"series": "Single impacts of F at 25 eV on bare faces of the class: layered, along the normal, aimed at a point 0.1 Å from the highest atom of the first element in the host's formula", "what_changes": "the material or face, and with it the cell", "about": "These values are gathered from the members' own records, and the series may have further members that aren't given here. A pair of members is compared in the methods that have both. The methods disagree on it if two put it in opposite orders, each by more than any stated margin, and it's otherwise too close to tell if one is within that margin. Signs are counted likewise. A percentage is null where the mean size is within the margin. Agreement between methods doesn't show that they're right.", "quantities": [{"quantity": "the share of its energy that the projectile takes away, in %", "methods_and_checks": ["Each value is from one trajectory of a neutral atom into a slab at rest, by Born–Oppenheimer dynamics in VASP in the functional that is named. It hasn't been checked against measurements. The periodic cells are small, which can change what leaves and the damage. Such cells were tested against much larger ones with Ar, on a learned potential. Where either cell lost an atom off its top, both lost as many in about 70%. The counts of broken bonds differed by 28% of their mean. Bonds are judged by distance."], "members": [{"member": "a free monolayer of h-BN", "note": "In r²SCAN: The F is reflected, but lacks 0.73 eV along the normal to get away, and so would fall back, which wasn't followed. Nothing else leaves within 595 fs. No bond is left broken or new. Its own record lists a doubt.", "r²SCAN": 0.0}, {"member": "a free sheet of graphene", "note": "In r²SCAN: The F is reflected, but lacks 0.81 eV along the normal to get away, and so would fall back, which wasn't followed. Nothing else leaves within 179 fs. No bond is left broken or new. Its own record lists a doubt.", "r²SCAN": 0.0}, {"member": "a monolayer of MoS₂", "note": "In r²SCAN: The F is reflected, and keeps 6.64 eV (26.6% of its energy). Nothing else leaves within 688 fs. No bond is left broken or new.", "r²SCAN": 26.6}, {"member": "a monolayer of WS₂", "note": "In r²SCAN: The F is reflected, and keeps 10.75 eV (43.0% of its energy). Nothing else leaves within 702 fs. No bond is left broken or new. Its own record lists a doubt.", "r²SCAN": 43.0}]}, {"quantity": "the projectile's greatest depth beneath the host's highest atom, in Å", "methods_and_checks": ["Each value is from one trajectory of a neutral atom into a slab at rest, by Born–Oppenheimer dynamics in VASP in the functional that is named. It hasn't been checked against measurements."], "members": [{"member": "a free monolayer of h-BN", "note": "Its own record lists a doubt.", "r²SCAN": -0.82}, {"member": "a free sheet of graphene", "note": "Its own record lists a doubt.", "r²SCAN": -0.82}, {"member": "a monolayer of MoS₂", "r²SCAN": 0.34}, {"member": "a monolayer of WS₂", "note": "Its own record lists a doubt.", "r²SCAN": 0.29}]}, {"quantity": "the greatest kinetic energy of any of the slab's atoms, in eV", "methods_and_checks": ["Each value is from one trajectory of a neutral atom into a slab at rest, by Born–Oppenheimer dynamics in VASP in the functional that is named. It hasn't been checked against measurements."], "members": [{"member": "a free monolayer of h-BN", "note": "Its own record lists a doubt.", "r²SCAN": 15.61}, {"member": "a free sheet of graphene", "note": "Its own record lists a doubt.", "r²SCAN": 16.13}, {"member": "a monolayer of MoS₂", "r²SCAN": 8.87}, {"member": "a monolayer of WS₂", "note": "Its own record lists a doubt.", "r²SCAN": 5.58}]}, {"quantity": "the potential energy at the step with the greatest force on the projectile, in eV", "methods_and_checks": ["Single points in VASP on structures from one r²SCAN trajectory for each member, counted from the slab at rest and the projectile far away. All the methods share those structures, and what an impact leaves is partly chance, so their agreement doesn't make a jump between members a trend. No such energy has been checked against a measurement."], "members": [{"member": "a free monolayer of h-BN", "note": "Its own record lists a doubt.", "r²SCAN": 14.06, "r²SCAN+rVV10": 13.99, "PBEsol": 13.35, "RPBE": 14.57}, {"member": "a free sheet of graphene", "note": "Its own record lists a doubt.", "r²SCAN": 14.19, "r²SCAN+rVV10": 14.11, "PBEsol": 13.41, "RPBE": 14.76}, {"member": "a monolayer of MoS₂", "r²SCAN": 19.57, "r²SCAN+rVV10": 19.46, "PBEsol": 18.33, "RPBE": 20.02}, {"member": "a monolayer of WS₂", "note": "Its own record lists a doubt.", "r²SCAN": 20.88, "r²SCAN+rVV10": 20.77, "PBEsol": 19.74, "RPBE": 21.52}], "agreement": {"margin": 0.2, "all methods": {"on_each_member's_sign": {"agree": 4, "disagree": 0}, "on_each_pair's_order": {"agree": 5, "disagree": 0, "too_close_to_tell": 1}}, "r²SCAN+rVV10 against r²SCAN": {"on_each_member's_sign": {"agree": 4, "disagree": 0}, "on_each_pair's_order": {"agree": 5, "disagree": 0, "too_close_to_tell": 1}, "mean_difference": -0.0925, "mean_absolute_difference_as_percent_of_the_mean_size": 0.5, "mean_absolute_difference_in_changes_between_members_as_percent_of_their_mean_size": 0.6}, "PBEsol against r²SCAN": {"on_each_member's_sign": {"agree": 4, "disagree": 0}, "on_each_pair's_order": {"agree": 5, "disagree": 0, "too_close_to_tell": 1}, "mean_difference": -0.968, "mean_absolute_difference_as_percent_of_the_mean_size": 5.6, "mean_absolute_difference_in_changes_between_members_as_percent_of_their_mean_size": 7.5}, "RPBE against r²SCAN": {"on_each_member's_sign": {"agree": 4, "disagree": 0}, "on_each_pair's_order": {"agree": 5, "disagree": 0, "too_close_to_tell": 1}, "mean_difference": 0.542, "mean_absolute_difference_as_percent_of_the_mean_size": 3.2, "mean_absolute_difference_in_changes_between_members_as_percent_of_their_mean_size": 2.4}}}]}